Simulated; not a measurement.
{"formula": "BaPmAgTe3", "space_group": "Cmcm", "property": "effective masses", "method": {"name": "r²SCAN+rVV10 without spin–orbit coupling or phonons, as the bare bands' conductivity masses, averaged over each edge's carriers at 300 K", "program": "Our DFT code and BoltzTraP2 26.3.1", "known_error": "We have no test with 4f electrons in the core, and in our tests against HSE06 with spin–orbit coupling, r²SCAN's mean masses were 8% off for the electrons of 12 semiconductors and 13% off for the holes of nine, which were mostly too light."}, "notes": ["A carrier's mass is the harmonic mean over directions.", "The distance to the next band is the least at one k-point, among the states within 0.1 eV of the edge.", "Spin–orbit coupling on its heavy atoms can change the masses markedly.", "Real 4f levels, which are left out, can lie within the gap, and then take the place of a band edge.", "Coordinates of k are in the reciprocal axes of the conventional cell.", "The remaining notes are on the crystal's structure and ground state.", "Pm is calculated as trivalent, with its 4f electrons held in the core, so their moment and levels are left out. Its PAW file is pslibrary's, regenerated with an added f projector that was set by agreement with VASP.", "r²SCAN+rVV10 puts Cu's and Ag's filled d levels too high, so such a compound's gap is typically 0.6 to 1.1 eV too narrow, and can close.", "With spin–orbit coupling a gap in r²SCAN+rVV10 is usually too narrow, so it needn't be nearer the real one than the gap without.", "The ground state's values with spin–orbit coupling are our DFT code's without it, plus the changes that VASP finds in r²SCAN, since our DFT code can't add it with our PAW files that hold 4f electrons in the core."], "caution": "The crystal's structure or ground state is in some doubt; see the notes after the results.", "values": {"electron_mass_mₑ": 0.58, "electron_masses_by_direction_mₑ": {"along a": 0.33, "along c": 0.95, "along b": 0.96}, "electron_density_of_states_mass_mₑ": 0.66, "effective_density_of_conduction_states_at_300_K_per_cm3": 1.3e+19, "conduction_bottom_at": "zone-boundary point k = (0, 1, 0)", "distance_to_the_next_conduction_band_eV": 0.22, "hole_mass_mₑ": 0.49, "hole_masses_by_direction_mₑ": {"along a": 0.35, "along c": 0.52, "along b": 0.76}, "hole_density_of_states_mass_mₑ": 0.58, "effective_density_of_valence_states_at_300_K_per_cm3": 1.1e+19, "valence_top_at": "Γ", "distance_to_the_next_valence_band_eV": 0.0}, "structure": {"cell": {"a": 4.544, "b": 15.039, "c": 11.569}, "sites": [["Ag", "4c", 0, 0.4699, 0.25], ["Ba", "4c", 0, 0.7541, 0.25], ["Pm", "4a", 0, 0, 0], ["Te", "4c", 0, 0.0812, 0.25], ["Te", "8f", 0, 0.3587, 0.0559]], "relaxed_in": "r²SCAN+rVV10", "starting_structure": "a guess, made by putting other elements into another crystal's structure, and relaxing or resizing it with learned potentials"}, "ground_state": {"method": "r²SCAN+rVV10", "program": "our DFT code", "energy_above_hull_meV_per_atom": 0, "magnetic_order_without_4f_moments": "none"}, "notes_on_the_results": {"notes": ["The remaining notes are on the crystal's structure and ground state.", "The ground state's band edges weren't searched for again with spin–orbit coupling, so its gap with that may be too wide."]}, "run_times": {"this_property": ["Our DFT code, r²SCAN+rVV10 single point with band energies, 6 runs (12 atoms, 81 k-points): from 23 s (bands at 34 k-points) to 47 s (bands at 320 k-points) on 16 vCPUs (Intel Xeon), summing to 3.2 min.", "BoltzTraP2, band interpolation and Boltzmann transport (12 atoms, 6 bands, 606 irreducible k-points): 12 s on 4 vCPUs (AMD EPYC).", "Together these used 52 vCPU-minutes."]}}